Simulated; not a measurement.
{"formula": "CaIrIn6", "space_group": "P4/mmm", "property": "plasma frequency and Fermi velocity", "method": {"name": "r²SCAN", "program": "The DFT code and BoltzTraP2 26.3.1", "known_error": "In our tests on 28 metals, its plasma frequencies missed the measured ones by 13% in the median and were mostly too high, most of all in the magnets Fe and FeSn, at 1.7 and 2.6 times the measured."}, "notes": ["BoltzTraP2 interpolated the bands from 660 irreducible k-points. The sums over the Fermi surface are at 300 K, without spin–orbit coupling. The plasma frequency is Drude's, unscreened. All electrons are taken to have one mean free path λ, which isn't calculated. Correlations that make electrons heavier are left out."], "structure": {"cell": {"a": 4.544, "c": 9.731}, "sites": [["Ca", "1a", 0, 0, 0], ["Ir", "1b", 0, 0, 0.5], ["In", "2h", 0.5, 0.5, 0.1417], ["In", "4i", 0, 0.5, 0.3409]], "relaxed_in": "r²SCAN", "starting_structure": "a guess, made by putting other elements into a known structure and scaling its cell"}, "values": {"plasma_frequency_eV": 5.07, "rms_fermi_velocity_1e5_m_per_s": 8.62, "resistivity_times_mean_free_path_1e-16_ohm_m2": 17.1, "lowest_plasma_frequency_eV": 5.02, "highest_plasma_frequency_eV": 5.09, "resistivity_times_mean_free_path_along_best_axis_1e-16_ohm_m2": 16.3, "resistivity_times_mean_free_path_along_worst_axis_1e-16_ohm_m2": 18.8}, "ground_state": {"method": "r²SCAN", "program": "dft", "energy_above_hull_meV_per_atom": 53, "magnetic_order": "none"}, "notes_on_the_results": {"notes": ["The plasma frequency is 5.09 eV in the ab plane and 5.02 along c, with a root mean square of 5.07. On their own k-mesh, these sums have 0.33 states per eV and atom at the Fermi level.", "The resistivity times λ is 16.3 × 10⁻¹⁶ Ω m² in the ab plane and 18.8 along c, with a harmonic mean of 17.1."]}, "run_times": {"this_property": ["r²SCAN single point with band energies, 2 runs (8 atoms, 216 k-points): 10 s (bands at 50 k-points) and 14 s (bands at 108 k-points) on 4 vCPUs (AMD EPYC).", "r²SCAN single point with band energies, 5 runs (8 atoms, 216 k-points): from 10 s (bands at 264 k-points) to 26 s (bands at 660 k-points) on 16 vCPUs (AMD EPYC), summing to 85 s.", "BoltzTraP2, band interpolation and Boltzmann transport, 4 runs (8 atoms, 4 bands): from 5 s (50 irreducible k-points) to 9 s (660 irreducible k-points) on 4 vCPUs (AMD EPYC), summing to 27 s.", "Together these used 26 vCPU-minutes."]}}